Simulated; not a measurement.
{"material": "P4/mbm Nb₃B₂(110) on I-42m Ag₂ZnSnS₄(103)", "family": "metals on semiconductors and insulators", "design": {"substrate": "Ag2ZnSnS4", "film": "Nb3B2", "fit": 1}, "method": "One abrupt interface between two stoichiometric slabs in vacuum, at 0 K, with the film strained to the substrate. Indices are on the axes of each space group's standard setting. Each crystal was relaxed beforehand in r²SCAN+rVV10 in VASP. The learned potential PET-MAD ranked its faces and endings, and with D3 chose the arrangement, and but for magnetic metals and some other magnets set the film's thinning and inner displacements and each slab's far face, which DFT holds as they are. r²SCAN+rVV10 in our DFT code (PAW, 480 eV, dipole correction) relaxed up to 6 Å on each side of the interface, and the same atoms of each slab alone, for up to three pairs of endings. The values are those of the pair with the highest work of separation less the cost of its two cuts, which is the potential's less what the bare slabs gain in DFT. Band edges are those of the unstrained bulk crystals in HSE06, plus any spin–orbit shift from r²SCAN in VASP, lined up by the atoms' potentials in each slab's middle, and followed to the interface along any field there.", "check_against_measurements": {"summary": "The barriers were compared with published measurements on 249 pairs, whatever face was measured and with a pair's two barriers related by its measured gap, and were 0.45 eV off for electrons and 0.53 for holes (root mean square), with the largest misses on wide gaps. Their differences between two substrates under one metal beat predicting none, though for electrons only narrowly without the gaps of over 5 eV, but those between two metals on one substrate didn't: they were 0.44 eV off against 0.38, though 70% of those measured at 0.2 eV or more had the right sign. The works were compared with those of 62 pairs, mostly from liquid drops on ceramics or glass and then raised by 28% (the median by which the solid metals' calculated surface energies exceed their liquids' measured surface tensions), and were 0.76 J/m² too high on average, most of all on nitrides, SiC and diamond, and their differences were worse than predicting none (1.04 against 0.54 J/m²). The dipole is unchecked. Where two metals' barriers were calculated to differ by 0.65 eV or more, the measured difference was typically a third of that, so a ranking of metals is the calculation's, and may not hold in real contacts. The 25 electron barriers that were calculated at 0.6 eV or less, with 1.5 eV or more for holes, were 0.5 eV too low on average. About a fifth of the library was added after this comparison: most of its magnets, ordered alloys and semimetals, every crystal of over 24 atoms, and those with Pr, Nd or a noble gas. Eleven electron barriers with those metals, seven of them Cr's, were then 0.77 eV off, or 0.43 without Cr on BN, which was 2.2 eV too low. Three more were stopped unfinished.", "properties": {"electron barrier": {"bar": "missed, with an error in a change of substrate of 0.63 eV, against a bar of 0.40 and 1.31 for predicting no change", "least_change_taken_as_resolved": "0.65 eV"}, "hole barrier": {"bar": "missed, with an error in a change of substrate of 0.80 eV, against a bar of 0.40 and 1.71 for predicting no change", "least_change_taken_as_resolved": "0.8 eV"}}, "failed": {"a barrier's change between two metals on one substrate": "an error of 0.44 eV, against a bar of 0.40 and 0.38 for predicting no change", "work of separation": "an error in a change of 1.04 J/m², against a bar of 0.45 and 0.54 for predicting no change"}}, "known_limit": "Against measurements of liquid metals on crystals with a gap, this method's works of separation did worse than predicting no change. They are those of ideal, clean faces, and can be many times the measured ones, above all on diamond, SiC and nitrides. Our DFT code often warns that a k-mesh, which is shifted off Γ, lacks the crystal's symmetry. For 107 bulk crystals with that warning, the HSE06 gaps were within 0.1 eV of VASP's. Its effect on the slabs is untested.", "warnings": ["Nothing tests how far the two crystals would react in time, or whether this interface could be grown. Other faces, endings or oxygen contents can give very different values."], "caution": "Some of these results are doubtful; see the notes after them.", "substrate": {"formula": "Ag2ZnSnS4", "space_group": "I-42m", "lattice_lengths_A": [5.451, 5.451, 12.152], "face": "(103)", "cells_in_the_ending": 1, "outer_planes_before_relaxing": "SnS, S at 0.6 Å, Ag at 1.1 Å, S at 1.6 Å", "on_the_relaxed_bare_face": "each element's outermost atom lies at a depth of 0.0 Å for S, 0.9 Å for Sn, 1.6 Å for Ag and 1.8 Å for Zn", "hse06_gap_eV": 1.32, "r2scan_rvv10_gap_without_spin_orbit_coupling_eV": 0.64, "spin_orbit_coupling_included": true, "bare_ionisation_energy_eV": 6.16, "bare_electron_affinity_eV": 4.83}, "film": {"formula": "Nb3B2", "space_group": "P4/mbm", "lattice_lengths_A": [6.195, 6.195, 3.289], "face": "(110)", "cells_in_the_ending": 1, "outer_planes_before_relaxing": "Nb, Nb₂ at 0.6 Å, Nb at 1.3 Å, B at 1.9 Å", "on_the_relaxed_bare_face": "each element's outermost atom lies at a depth of 0.0 Å for Nb and 1.7 Å for B", "note": "The lattice lengths are the unstrained crystal's, and the bare levels the strained film's.", "bare_work_function_eV": 4.81}, "fit": "4 cells of Nb₃B₂(110) on 2 of Ag₂ZnSnS₄(103), with [1-1-2] along [3-1-1], in 111.0 Å² and 232 atoms; the film is strained by +0.2% and −3.8% in the plane and +1.2% along its normal", "values": {"electron_barrier_eV": 0.76, "hole_barrier_eV": 0.56, "work_of_separation_J_per_m2": 3.4, "shortest_distance_across_A": 2.37, "interface_dipole_eV": -0.79}, "standard_errors": {}, "definitions": {"electron_barrier_eV": "The substrate's conduction edge less the Fermi level.", "hole_barrier_eV": "The Fermi level less the substrate's valence edge.", "work_of_separation_J_per_m2": "The energy to part the interface into two relaxed slabs, with the film still strained.", "shortest_distance_across_A": "The shortest distance between an atom of the substrate and one of the film.", "interface_dipole_eV": "How far joining raises the film's levels against the substrate's, from where a common vacuum level puts them."}, "search": ["the learned potential PET-MAD, with D3's dispersion, relaxed 64 placings of 6 pairs of endings, and has a work of separation of 3.33 J/m² for this one", "Ag₂ZnSnS₄ ends, before relaxing and in one cell of its face, in SnS, S at 0.6 Å, Ag at 1.1 Å, S at 1.6 Å", "Nb₃B₂ ends, before relaxing and in one cell of its face, in Nb, Nb₂ at 0.6 Å, Nb at 1.3 Å, B at 1.9 Å"], "other_endings": ["in the same DFT with Nb₃B₂ ending in Nb, Nb at 0.6 Å, B at 1.3 Å, Nb₂B₂ at 2.2 Å (the cut goes through a plane of Nb₂, and leaves it partly filled, with Nb), which ranks 0.58 J/m² behind: electron barrier 0.32 eV, hole barrier 1.00 eV, dipole −1.42 eV and work of separation 2.92 J/m², with a bare work function of 3.74 eV for Nb₃B₂ and Nb–S nearest across (its joined cell's furthest atom, of Ag, moved 2.20 Å; less sure, for a rearranged joined cell and the start of a reaction or of mixing)", "in the same DFT with Ag₂ZnSnS₄ ending in Ag, S at 0.5 Å, Zn at 0.8 Å, S at 1.1 Å, which ranks 0.62 J/m² behind: electron barrier 0.27 eV, hole barrier 1.05 eV, dipole −0.21 eV and work of separation 2.78 J/m², with a bare ionisation energy of 6.07 eV for Ag₂ZnSnS₄ and Nb–S nearest across (its joined cell's furthest atom, of S, moved 2.39 Å; less sure, for charge in r²SCAN's own bands, a rearranged joined cell and the start of a reaction or of mixing)"], "bonding": "shortest distance across 2.37 Å (Nb–S, the film's atom first); contacts within 1.17 times their covalent radii and 0.7 Å of both atoms' shortest: Nb–S 18.9 per nm² at 2.37–2.67 Å, Nb–Sn 5.4 per nm² at 2.66–3.19 Å, Nb–Ag 3.6 per nm² at 2.88–3.09 Å", "structure": {"cell_A": [[2.725, 10.186, 0.0], [-10.901, 0.0, 0.0], [0.0, 0.0, 50.4]], "symbols": "Ag S Zn S Ag S Sn S Ag S Zn S Ag S Sn S Ag S Zn S Ag S Sn S Ag S Zn S Ag S Sn S Ag S Zn S Ag S Sn S Ag S Zn S Ag S Sn S Ag S Zn S Ag S Sn S Ag S Zn S Ag S Sn S Ag S Zn S Ag S Sn S Ag S Zn S Ag S Sn S Ag S Zn S Ag S Sn S Ag S Zn S Ag S Sn S Ag S Zn S Ag S Sn S Ag S Zn S Ag S Sn S B Nb Nb B B B Nb Nb Nb Nb B Nb Nb B B B Nb Nb Nb Nb B Nb Nb B B B Nb Nb Nb Nb B Nb Nb B B B Nb Nb Nb Nb B Nb Nb B B B Nb Nb Nb Nb B Nb Nb B B B Nb Nb Nb Nb B Nb Nb B B B Nb Nb Nb Nb B Nb Nb B B B Nb Nb Nb Nb B Nb Nb B B B Nb Nb Nb Nb B Nb Nb B B B Nb Nb Nb Nb B Nb Nb B B B Nb Nb Nb Nb B Nb Nb B B B Nb Nb Nb Nb", "substrate_atoms": 112, "positions_from_the_learned_potential_A": [[-2.83, 3.3, 8.2], [-4.42, 1.69, 7.6], [-5.95, 10.04, 8.44], [-6.8, 8.09, 7.92], [-5.37, 6.88, 9.33], [-1.18, 4.33, 9.48], [-5.56, 2.15, 9.71], [-1.43, 0.12, 9.93], [-2.36, 8.37, 10.2], [-3.88, 6.3, 11.1], [-2.71, 4.3, 11.3], [-4.04, 2.41, 11.61], [-2.71, 0.29, 12.1], [-6.85, 8.45, 12.64], [-5.45, 6.5, 12.93], [-1.4, 4.54, 13.22], [-5.45, 2.5, 13.75], [-1.33, 0.4, 14.23], [-2.73, 8.68, 14.56], [-4.05, 6.78, 14.89], [-2.73, 4.69, 15.37], [-4.12, 2.64, 15.9], [-2.73, 0.69, 16.19], [-6.85, 8.92, 16.47], [-5.45, 6.87, 17.0], [-1.33, 4.77, 17.48], [-5.45, 2.87, 17.81], [-1.33, 0.97, 18.14], [-2.73, 9.06, 18.62], [-4.12, 7.02, 19.15], [-2.73, 5.06, 19.44], [-4.12, 3.11, 19.73], [-2.73, 1.06, 20.25], [-6.78, 9.15, 20.73], [-5.45, 7.25, 21.06], [-6.78, 5.35, 21.39], [-5.45, 3.25, 21.87], [-1.4, 1.2, 22.4], [-2.73, 9.44, 22.69], [-4.12, 7.48, 22.98], [-2.73, 5.44, 23.5], [-4.05, 3.34, 23.98], [-2.75, 1.49, 24.31], [-6.78, 9.84, 24.65], [-5.12, 8.02, 25.44], [-6.28, 5.75, 25.19], [-4.92, 3.89, 26.18], [-1.66, 1.75, 26.33], [-3.31, 10.16, 26.18], [-3.12, 7.09, 28.48], [-2.76, 5.21, 27.17], [-4.6, 2.9, 29.4], [-2.05, 0.64, 28.52], [-9.96, 0.95, 28.81], [-4.91, 8.94, 28.07], [-6.23, 5.96, 29.1], [-8.28, 3.3, 8.2], [-9.87, 1.69, 7.6], [-0.5, 10.04, 8.44], [-1.35, 8.09, 7.92], [0.08, 6.88, 9.33], [-6.63, 4.33, 9.48], [-0.1, 2.15, 9.71], [-6.88, 0.12, 9.93], [-7.81, 8.37, 10.2], [1.57, 6.3, 11.1], [-8.16, 4.3, 11.3], [-9.49, 2.41, 11.61], [-8.16, 0.29, 12.1], [-1.4, 8.45, 12.64], [0.0, 6.5, 12.93], [-6.85, 4.54, 13.22], [0.0, 2.5, 13.75], [-6.78, 0.4, 14.23], [-8.18, 8.68, 14.56], [1.4, 6.78, 14.89], [-8.18, 4.69, 15.37], [-9.57, 2.64, 15.9], [-8.18, 0.69, 16.19], [-1.4, 8.92, 16.47], [0.0, 6.87, 17.0], [-6.78, 4.77, 17.48], [0.0, 2.87, 17.81], [-6.78, 0.97, 18.14], [-8.18, 9.06, 18.62], [1.33, 7.02, 19.15], [-8.18, 5.06, 19.44], [-9.57, 3.11, 19.73], [-8.18, 1.06, 20.25], [-1.33, 9.15, 20.73], [0.0, 7.25, 21.06], [-1.33, 5.35, 21.39], [0.0, 3.25, 21.87], [-6.85, 1.2, 22.4], [-8.18, 9.44, 22.69], [1.33, 7.48, 22.98], [-8.18, 5.44, 23.5], [-9.5, 3.34, 23.98], [-8.1, 1.6, 24.34], [-1.38, 9.71, 24.69], [-0.28, 7.49, 24.99], [-1.27, 5.3, 25.5], [0.37, 3.49, 26.32], [-6.91, 2.32, 26.39], [2.25, 9.72, 26.39], [1.65, 7.29, 26.86], [-7.21, 6.4, 27.08], [-8.73, 4.0, 29.58], [-6.7, 1.36, 28.75], [-1.68, 9.6, 29.59], [1.08, 7.73, 29.15], [-0.9, 5.14, 28.94], [-5.48, 8.42, 42.8], [-3.28, 8.06, 42.18], [-5.65, 6.23, 42.18], [-5.48, 0.26, 41.94], [-4.12, 1.31, 41.95], [-5.48, 8.42, 41.1], [-1.05, 9.69, 40.52], [-7.17, 7.15, 39.91], [-3.8, 9.69, 39.91], [-4.46, 7.15, 39.28], [-4.8, 0.78, 38.6], [-2.57, 0.42, 37.69], [-2.27, 8.78, 37.69], [-6.2, 7.87, 37.69], [-4.77, 8.97, 37.69], [-4.8, 0.78, 36.75], [-4.46, 7.15, 36.11], [-3.78, 9.69, 35.48], [-7.18, 7.14, 35.49], [-1.06, 9.69, 34.89], [-5.47, 8.42, 34.21], [-3.24, 8.05, 33.25], [-5.68, 6.23, 33.29], [-5.53, 0.24, 33.26], [-4.08, 1.33, 33.28], [-5.48, 8.41, 32.36], [-1.02, 9.67, 31.93], [-7.27, 7.12, 30.99], [-3.75, 9.7, 30.96], [-4.51, 7.17, 30.53], [-3.44, 5.87, 42.8], [-1.23, 5.52, 42.18], [-3.6, 3.68, 42.18], [-0.71, 7.9, 41.94], [0.65, 8.95, 41.95], [-3.44, 5.88, 41.1], [0.99, 7.15, 40.52], [-5.12, 4.61, 39.91], [-1.75, 7.14, 39.91], [-2.42, 4.6, 39.28], [-0.03, 8.42, 38.6], [-8.7, 8.06, 37.69], [-0.22, 6.23, 37.69], [-4.15, 5.33, 37.69], [-2.72, 6.43, 37.69], [-0.03, 8.42, 36.75], [-2.41, 4.6, 36.11], [-1.74, 7.14, 35.47], [-5.14, 4.6, 35.48], [0.99, 7.14, 34.89], [-3.44, 5.88, 34.18], [-1.23, 5.53, 33.24], [-3.64, 3.68, 33.27], [-0.75, 7.87, 33.32], [0.71, 8.97, 33.32], [-3.45, 5.88, 32.27], [0.97, 7.16, 31.89], [-5.26, 4.6, 30.98], [-1.7, 7.18, 30.64], [-2.56, 4.48, 30.57], [-1.39, 3.33, 42.8], [-10.09, 2.97, 42.18], [-1.56, 1.14, 42.18], [1.33, 5.35, 41.94], [-8.21, 6.4, 41.95], [-1.39, 3.33, 41.1], [-7.87, 4.6, 40.52], [-3.08, 2.06, 39.91], [0.29, 4.59, 39.91], [-0.37, 2.05, 39.28], [-8.89, 5.88, 38.6], [-6.65, 5.52, 37.69], [-9.08, 3.68, 37.69], [-2.11, 2.78, 37.69], [-0.68, 3.88, 37.69], [-8.89, 5.88, 36.75], [-0.37, 2.05, 36.11], [0.3, 4.6, 35.47], [-3.1, 2.06, 35.49], [-7.87, 4.59, 34.87], [-1.4, 3.35, 34.2], [-10.07, 2.97, 33.28], [-1.57, 1.14, 33.32], [1.28, 5.32, 33.28], [-8.17, 6.43, 33.29], [-1.42, 3.33, 32.32], [-7.88, 4.61, 31.86], [-3.09, 1.92, 30.99], [0.3, 4.66, 30.98], [-0.38, 2.04, 30.58], [-10.25, 0.78, 42.8], [-8.05, 0.42, 42.18], [-7.69, 8.78, 42.18], [-7.52, 2.81, 41.94], [-6.16, 3.85, 41.95], [-10.25, 0.78, 41.1], [-5.82, 2.05, 40.52], [1.69, 9.7, 39.91], [-8.57, 2.05, 39.91], [-6.5, 9.69, 39.28], [-6.85, 3.33, 38.6], [-4.61, 2.97, 37.69], [-7.04, 1.14, 37.69], [-0.06, 0.23, 37.69], [-9.54, 1.33, 37.69], [-6.84, 3.33, 36.75], [-6.5, 9.69, 36.11], [-8.55, 2.05, 35.48], [1.67, 9.7, 35.5], [-5.83, 2.05, 34.86], [-10.24, 0.79, 34.22], [-8.02, 0.41, 33.29], [-7.71, 8.78, 33.32], [-7.57, 2.76, 33.24], [-6.12, 3.86, 33.25], [-10.25, 0.78, 32.34], [-5.83, 2.04, 31.77], [1.68, 9.71, 31.02], [-8.56, 2.04, 30.95], [-6.52, 9.62, 30.58]], "relaxed_positions_A": [[-2.83, 3.3, 8.2], [-4.42, 1.69, 7.6], [-5.95, 10.04, 8.44], [-6.8, 8.09, 7.92], [-5.37, 6.88, 9.33], [-1.18, 4.33, 9.48], [-5.56, 2.15, 9.71], [-1.43, 0.12, 9.93], [-2.36, 8.37, 10.2], [-3.88, 6.3, 11.1], [-2.71, 4.3, 11.3], [-4.04, 2.41, 11.61], [-2.71, 0.29, 12.1], [-6.85, 8.45, 12.64], [-5.45, 6.5, 12.93], [-1.4, 4.54, 13.22], [-5.45, 2.5, 13.75], [-1.33, 0.4, 14.23], [-2.73, 8.68, 14.56], [-4.05, 6.78, 14.89], [-2.73, 4.69, 15.37], [-4.12, 2.64, 15.9], [-2.73, 0.69, 16.19], [-6.85, 8.92, 16.47], [-5.45, 6.87, 17.0], [-1.33, 4.77, 17.48], [-5.45, 2.87, 17.81], [-1.33, 0.97, 18.14], [-2.73, 9.06, 18.62], [-4.12, 7.02, 19.15], [-2.73, 5.06, 19.44], [-4.12, 3.11, 19.73], [-2.73, 1.06, 20.25], [-6.78, 9.15, 20.73], [-5.45, 7.25, 21.06], [-6.78, 5.35, 21.39], [-5.45, 3.25, 21.87], [-1.4, 1.2, 22.4], [-2.73, 9.44, 22.69], [-4.12, 7.48, 22.98], [-2.73, 5.44, 23.5], [-4.05, 3.34, 23.98], [-2.76, 1.47, 24.28], [-6.79, 9.79, 24.68], [-5.07, 7.95, 25.48], [-6.3, 5.73, 25.26], [-4.92, 3.84, 26.18], [-1.78, 1.72, 26.33], [-3.32, 10.04, 26.23], [-2.85, 6.53, 28.82], [-2.65, 4.77, 27.26], [-4.81, 2.85, 29.48], [-2.53, 0.64, 28.5], [-10.65, 0.41, 28.82], [-4.92, 8.93, 28.15], [-6.26, 6.07, 29.14], [-8.28, 3.3, 8.2], [-9.87, 1.69, 7.6], [-0.5, 10.04, 8.44], [-1.35, 8.09, 7.92], [0.08, 6.88, 9.33], [-6.63, 4.33, 9.48], [-0.1, 2.15, 9.71], [-6.88, 0.12, 9.93], [-7.81, 8.37, 10.2], [1.57, 6.3, 11.1], [-8.16, 4.3, 11.3], [-9.49, 2.41, 11.61], [-8.16, 0.29, 12.1], [-1.4, 8.45, 12.64], [0.0, 6.5, 12.93], [-6.85, 4.54, 13.22], [0.0, 2.5, 13.75], [-6.78, 0.4, 14.23], [-8.18, 8.68, 14.56], [1.4, 6.78, 14.89], [-8.18, 4.69, 15.37], [-9.57, 2.64, 15.9], [-8.18, 0.69, 16.19], [-1.4, 8.92, 16.47], [0.0, 6.87, 17.0], [-6.78, 4.77, 17.48], [0.0, 2.87, 17.81], [-6.78, 0.97, 18.14], [-8.18, 9.06, 18.62], [1.33, 7.02, 19.15], [-8.18, 5.06, 19.44], [-9.57, 3.11, 19.73], [-8.18, 1.06, 20.25], [-1.33, 9.15, 20.73], [0.0, 7.25, 21.06], [-1.33, 5.35, 21.39], [0.0, 3.25, 21.87], [-6.85, 1.2, 22.4], [-8.18, 9.44, 22.69], [1.33, 7.48, 22.98], [-8.18, 5.44, 23.5], [-9.5, 3.34, 23.98], [-8.13, 1.56, 24.31], [-1.4, 9.71, 24.7], [-0.33, 7.45, 24.94], [-1.23, 5.26, 25.59], [0.39, 3.38, 26.29], [-6.87, 2.23, 26.36], [2.15, 9.71, 26.33], [1.57, 7.33, 26.93], [-7.31, 6.39, 27.09], [-8.7, 3.94, 29.51], [-6.97, 1.45, 28.76], [-1.82, 9.5, 29.46], [1.04, 7.33, 29.26], [-1.04, 3.77, 28.87], [-5.48, 8.52, 42.87], [-3.28, 8.16, 42.25], [-5.65, 6.33, 42.24], [-5.48, 0.36, 42.01], [-4.12, 1.41, 42.02], [-5.48, 8.52, 41.17], [-1.05, 9.8, 40.59], [-7.17, 7.25, 39.98], [-3.8, 9.79, 39.98], [-4.46, 7.25, 39.35], [-4.8, 0.88, 38.67], [-2.57, 0.53, 37.75], [-2.27, 8.88, 37.75], [-6.2, 7.98, 37.76], [-4.77, 9.07, 37.75], [-4.8, 0.88, 36.82], [-4.46, 7.25, 36.18], [-3.78, 9.8, 35.53], [-7.19, 7.25, 35.54], [-1.06, 9.8, 34.93], [-5.47, 8.52, 34.25], [-3.24, 8.17, 33.3], [-5.68, 6.34, 33.32], [-5.53, 0.33, 33.3], [-4.07, 1.44, 33.31], [-5.48, 8.52, 32.38], [-1.03, 9.81, 31.88], [-7.24, 7.25, 31.05], [-3.75, 9.79, 30.99], [-4.46, 7.25, 30.58], [-3.44, 5.98, 42.87], [-1.24, 5.62, 42.25], [-3.6, 3.78, 42.24], [-0.71, 8.0, 42.01], [0.65, 9.05, 42.02], [-3.44, 5.98, 41.17], [0.99, 7.25, 40.59], [-5.13, 4.71, 39.98], [-1.75, 7.24, 39.98], [-2.42, 4.7, 39.35], [-0.03, 8.52, 38.67], [-8.7, 8.17, 37.75], [-0.23, 6.33, 37.75], [-4.16, 5.43, 37.76], [-2.72, 6.53, 37.75], [-0.03, 8.52, 36.82], [-2.42, 4.7, 36.18], [-1.74, 7.25, 35.53], [-5.14, 4.7, 35.53], [0.99, 7.25, 34.94], [-3.44, 5.98, 34.23], [-1.22, 5.62, 33.29], [-3.63, 3.79, 33.3], [-0.77, 7.98, 33.33], [0.71, 9.09, 33.35], [-3.45, 6.0, 32.36], [0.98, 7.26, 31.92], [-5.23, 4.7, 31.02], [-1.68, 7.3, 30.94], [-2.49, 4.72, 30.6], [-1.4, 3.43, 42.87], [-10.09, 3.07, 42.25], [-1.56, 1.24, 42.24], [1.33, 5.45, 42.01], [-8.21, 6.5, 42.02], [-1.4, 3.43, 41.17], [-7.87, 4.7, 40.59], [-3.08, 2.16, 39.98], [0.29, 4.7, 39.98], [-0.37, 2.16, 39.35], [-8.89, 5.98, 38.67], [-6.66, 5.62, 37.75], [-9.08, 3.79, 37.75], [-2.11, 2.88, 37.76], [-0.68, 3.98, 37.75], [-8.89, 5.98, 36.82], [-0.37, 2.16, 36.18], [0.31, 4.7, 35.53], [-3.1, 2.16, 35.53], [-7.87, 4.7, 34.92], [-1.4, 3.43, 34.23], [-10.07, 3.07, 33.29], [-1.57, 1.24, 33.32], [1.28, 5.42, 33.31], [-8.16, 6.53, 33.34], [-1.4, 3.43, 32.35], [-7.88, 4.7, 31.85], [-3.08, 2.08, 31.03], [0.28, 4.75, 30.95], [-0.39, 2.1, 30.56], [-10.25, 0.88, 42.87], [-8.05, 0.52, 42.25], [-7.69, 8.88, 42.24], [-7.53, 2.91, 42.01], [-6.17, 3.96, 42.02], [-10.25, 0.88, 41.17], [-5.82, 2.16, 40.59], [1.69, 9.8, 39.98], [-8.57, 2.15, 39.98], [-6.51, 9.8, 39.35], [-6.85, 3.43, 38.67], [-4.61, 3.07, 37.75], [-7.04, 1.24, 37.75], [-0.07, 0.34, 37.76], [-9.54, 1.43, 37.75], [-6.85, 3.43, 36.82], [-6.51, 9.8, 36.18], [-8.55, 2.15, 35.53], [1.67, 9.8, 35.55], [-5.82, 2.16, 34.92], [-10.25, 0.88, 34.25], [-8.01, 0.51, 33.33], [-7.71, 8.89, 33.33], [-7.58, 2.87, 33.3], [-6.12, 3.98, 33.3], [-10.25, 0.86, 32.38], [-5.82, 2.15, 31.83], [1.68, 9.76, 30.99], [-8.55, 2.14, 31.06], [-6.48, 9.78, 30.61]], "largest_force_eV_per_A": 0.038}, "notes_on_the_results": {"warnings": ["The joined cell has rearranged, moving an atom of S in Ag₂ZnSnS₄ by 2.4 Å, and another search could end elsewhere.", "The crystals have begun to react or mix, and the values include that. These atoms have lost at least half of their shortest bonds to their own crystal, and are bonded to the other: 2 S of Ag₂ZnSnS₄ (from Ag to Nb), 1 S of Ag₂ZnSnS₄ (from Zn to Nb), 2 Sn of Ag₂ZnSnS₄ (from S to Nb) and 2 S of Ag₂ZnSnS₄ (from Sn to Nb)."]}, "run_times": ["structure search with the learned potential PET-MAD and D3 (232 atoms): 666 s on 16 vCPUs (AMD EPYC).", "r²SCAN+rVV10 potentials and edges of a bulk crystal in our DFT code (8 atoms): 5 s on 16 vCPUs (AMD EPYC).", "HSE06 band edges of a bulk crystal in our DFT code (8 atoms): 12 s on 16 vCPUs (AMD EPYC).", "r²SCAN+rVV10 relaxation of a slab in our DFT code, 7 runs (112 to 232 atoms): 129 to 1,303 s each on 16 vCPUs (Intel Xeon).", "r²SCAN+rVV10 single point of a slab in our DFT code, 3 runs (232 atoms): 450 to 630 s each on 60 vCPUs (Intel Xeon).", "r²SCAN+rVV10 single point of a slab in our DFT code, 4 runs (112 to 120 atoms): 207 to 537 s each on 16 vCPUs (Intel Xeon)."]}